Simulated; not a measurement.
{"property": "wetting of a surface by a metal: the energies of its first pseudomorphic layers", "metal": "Ag", "substrate": "Ta(110)", "series": ["Whole layers on Ta(110), by the metal", "Whole layers of Ag, by the substrate"], "slab": "The slab was cut from the bulk crystal, and its lowest 2 atoms are held. Its cell has 8 atoms.", "method": "Plane-wave PAW DFT, with a dipole correction, a 17×15 k-mesh and 0.15 eV of Gaussian smearing, from which the energies are extrapolated to none. r²SCAN+rVV10 (cutoff 450 eV) chose the structures. PBEsol (420 eV), rev-vdW-DF2 (420 eV) and RPBE (420 eV) relaxed those again wherever they give a value, with no wider search. Each of these has its own lattice constant. In the DFT code each final energy had a search for lower electronic states with collinear spins, which doesn't try every magnetic order. There is no spin–orbit, zero-point or thermal term, and no vibrations were calculated. The free atom is in each method's lowest state, which needn't be the real atom's.", "search": "Each layer has one atom in the face's smallest cell. It was relaxed from each deep hollow of the best stack so far. Each method then relaxed the best again from a shifted start with no symmetry, while the other places may be saddles. The buried layer began as the first, with its atom and the substrate's top one swapped. The face's smallest cell allows nothing with a longer period, such as a slightly denser or looser layer, a dislocation, a ripple, or an alloy or antiferromagnetic order within a layer, any of which could lie lower. The clean face is unreconstructed too, which favours wetting where the real one reconstructs.", "definitions": "A layer's energy is the best stack's with it less the best without it, for each atom, over the unstrained bulk metal. If the first is negative, a whole layer is lower than large islands on this bare surface, so the metal wets it in equilibrium. If it's positive, this pseudomorphic layer alone doesn't wet.", "known_errors": "This method missed our own mark against measurements. In r²SCAN+rVV10 the first layer's sign gave the observed growth in 29 of 35 pairs, and wrongly said 'wets' in 1 and 'does not wet' in 5, while guessing that metals alone are wetted gets 29. Most of the latter misses are cobalt's. Real growth needn't be in equilibrium, and no nitride or carbide was among those pairs. On twelve of their own faces, metals' layers, which should be zero, were within 0.04 eV of it (about 1% of their cohesive energies). The smallest cell can hold a layer that isn't stable. Growing a stack layer by layer can miss a lower one. ", "layers'_energies_over_the_bulk_metal_eV": {"layer 1": {"r²SCAN+rVV10": -0.39, "PBEsol": -0.42, "rev-vdW-DF2": -0.42, "RPBE": -0.46}, "layer 2": {"r²SCAN+rVV10": -0.12, "PBEsol": -0.1, "rev-vdW-DF2": -0.11, "RPBE": -0.11}, "layer 3": {"r²SCAN+rVV10": 0.07, "PBEsol": 0.07, "rev-vdW-DF2": 0.06, "RPBE": 0.05}}, "agreement_on_the_sign": {"layer 1": "all 4 methods agree", "layer 2": "all 4 methods agree", "layer 3": "all 4 methods agree"}, "first_layer's_change_of_the_surface_energy_J_per_m2": {"r²SCAN+rVV10": -0.82, "PBEsol": -0.88, "rev-vdW-DF2": -0.86, "RPBE": -0.93}, "first_layer's_binding_against_free_atoms_eV": {"r²SCAN+rVV10": 3.56, "PBEsol": 3.5, "rev-vdW-DF2": 3.18, "RPBE": 2.47}, "first_layer_buried_under_the_substrate's_top_layer_over_lying_on_it_eV": {"r²SCAN+rVV10": 1.38, "PBEsol": 1.31, "rev-vdW-DF2": 1.32, "RPBE": 1.4}, "free_atom's_unpaired_electrons": {"r²SCAN+rVV10": 1.0, "PBEsol": 1.0, "rev-vdW-DF2": 1.0, "RPBE": 1.0}, "bulk_metal_cohesive_energy_eV": {"r²SCAN+rVV10": 3.17, "PBEsol": 3.09, "rev-vdW-DF2": 2.77, "RPBE": 2.02}, "in_r²SCAN+rVV10": {"surface_cell_ang": [[2.853, 0.0], [1.902, 2.69]], "bulk_metal": "fcc, with a = 4.077 Å", "principal_strains_of_the_layers_percent": {"against its own fcc (111)": [14.3, -6.7], "against bcc (110) at the same volume per atom": [1.8, 1.8]}, "clean_slab": {"work_function_eV": 4.94}, "with 1 layer": {"neighbours_beneath_from_the_first_layer_up": ["2 Ta at 2.84 Å, 1 Ta at 3.27 Å and 1 Ta at 3.29 Å, and straight above Ta at a depth of 4.57 Å"], "bader_charges_from_the_first_layer_up_e": [-0.31], "Hirshfeld_moments_from_the_first_layer_up_muB": [0.0], "top_layer's_d_band_centre_within_-10_to_8_eV_of_the_Fermi_level_eV": -4.81, "work_function_eV": 3.99, "atoms_ang": ["Ta 0.000 0.000 2.000", "Ta 0.951 1.345 4.329", "Ta -0.001 0.000 6.643", "Ta 0.950 1.346 8.978", "Ta -0.002 0.002 11.301", "Ta 0.948 1.347 13.643", "Ta -0.004 0.003 15.967", "Ta 0.946 1.348 18.231", "Ag 1.884 2.702 20.541"]}, "with 2 layers": {"neighbours_beneath_from_the_first_layer_up": ["2 Ta at 2.86 Å and 1 Ta at 3.25 Å, and straight above Ta at a depth of 4.61 Å", "2 Ag at 2.81 Å and 1 Ag at 2.96 Å"], "bader_charges_from_the_first_layer_up_e": [-0.27, -0.04], "Hirshfeld_moments_from_the_first_layer_up_muB": [0.0, 0.0], "top_layer's_d_band_centre_within_-10_to_8_eV_of_the_Fermi_level_eV": -4.4, "work_function_eV": 4.09, "atoms_ang": ["Ta 0.000 0.000 2.000", "Ta 0.951 1.345 4.329", "Ta 0.000 0.000 6.642", "Ta 0.950 1.345 8.979", "Ta -0.001 0.001 11.304", "Ta 0.950 1.346 13.638", "Ta -0.001 0.001 15.968", "Ta 0.952 1.345 18.250", "Ag 1.959 2.649 20.582", "Ag 3.235 3.765 22.824"]}, "with 3 layers": {"neighbours_beneath_from_the_first_layer_up": ["2 Ta at 2.86 Å, 1 Ta at 3.27 Å and 1 Ta at 3.33 Å, and straight above Ta at a depth of 4.61 Å", "2 Ag at 2.84 Å and 1 Ag at 2.97 Å", "2 Ag at 2.82 Å and 1 Ag at 2.97 Å"], "top_layer's_other_places_over_this_one_eV": {"2 Ag at 2.82 Å and 1 Ag at 2.99 Å, and straight above Ag at a depth of 4.53 Å": 0.0}, "bader_charges_from_the_first_layer_up_e": [-0.28, 0.0, -0.02], "Hirshfeld_moments_from_the_first_layer_up_muB": [0.0, 0.0, 0.0], "top_layer's_d_band_centre_within_-10_to_8_eV_of_the_Fermi_level_eV": -4.31, "work_function_eV": 4.39, "atoms_ang": ["Ta 0.000 0.000 2.000", "Ta 0.951 1.345 4.329", "Ta 0.000 0.000 6.642", "Ta 0.950 1.345 8.978", "Ta 0.000 0.000 11.304", "Ta 0.950 1.345 13.640", "Ta 0.000 -0.001 15.966", "Ta 0.952 1.343 18.240", "Ag 1.939 2.662 20.579", "Ag 3.228 3.767 22.856", "Ag 4.503 4.883 25.109"]}, "with the buried layer": {"top_atoms_ang": ["Ta 0.949 1.346 13.639", "Ta -0.002 0.002 15.904", "Ag 0.944 1.350 18.285", "Ta 1.893 2.697 20.634"]}}, "run_times": ["r²SCAN+rVV10 relaxation of a bulk metal in the DFT code, 2 runs (1 atoms): 8 to 12 s each on 8 vCPUs (AMD EPYC).", "r²SCAN+rVV10 relaxation of a clean slab (8 atoms): 150 s on 16 vCPUs (AMD EPYC).", "r²SCAN+rVV10 relaxation of whole layers, with the search for lower states, in the DFT code, 12 runs (9 to 11 atoms): 264 to 636 s each on 8 vCPUs (AMD EPYC).", "r²SCAN+rVV10 relaxation of whole layers from a shifted start, with no symmetry, in the DFT code, 4 runs (9 to 11 atoms): 70 to 187 s each on 8 vCPUs (AMD EPYC).", "PBEsol relaxation of a bulk metal in the DFT code, 2 runs (1 atoms): 8 s each on 8 vCPUs (AMD EPYC).", "PBEsol relaxation of a clean slab (8 atoms): 16 s on 16 vCPUs (AMD EPYC).", "PBEsol relaxation of whole layers, with the search for lower states, in the DFT code, 4 runs (9 to 11 atoms): 142 to 520 s each on 8 vCPUs (AMD EPYC).", "PBEsol relaxation of whole layers from a shifted start, with no symmetry, in the DFT code, 4 runs (9 to 11 atoms): 42 to 157 s each on 8 vCPUs (AMD EPYC).", "rev-vdW-DF2 relaxation of a bulk metal in the DFT code, 2 runs (1 atoms): 6 to 11 s each on 8 vCPUs (AMD EPYC).", "rev-vdW-DF2 relaxation of a clean slab (8 atoms): 24 s on 16 vCPUs (AMD EPYC).", "rev-vdW-DF2 relaxation of whole layers, with the search for lower states, in the DFT code, 4 runs (9 to 11 atoms): 125 to 340 s each on 8 vCPUs (AMD EPYC).", "rev-vdW-DF2 relaxation of whole layers from a shifted start, with no symmetry, in the DFT code, 4 runs (9 to 11 atoms): 38 to 115 s each on 8 vCPUs (AMD EPYC).", "RPBE relaxation of a bulk metal in the DFT code, 2 runs (1 atoms): 8 to 9 s each on 8 vCPUs (AMD EPYC).", "RPBE relaxation of a clean slab (8 atoms): 25 s on 16 vCPUs (AMD EPYC).", "RPBE relaxation of whole layers, with the search for lower states, in the DFT code, 4 runs (9 to 11 atoms): 133 to 297 s each on 8 vCPUs (AMD EPYC).", "RPBE relaxation of whole layers from a shifted start, with no symmetry, in the DFT code, 4 runs (9 to 11 atoms): 43 to 264 s each on 8 vCPUs (AMD EPYC, Intel Xeon).", "r²SCAN+rVV10 single point of a clean slab, with the search for lower states, in the DFT code (8 atoms): 138 s on 16 vCPUs (AMD EPYC).", "r²SCAN+rVV10 states of a free atom in the DFT code (1 atoms): 28 s on 8 vCPUs (AMD EPYC).", "PBEsol single point of a clean slab, with the search for lower states, in the DFT code (8 atoms): 59 s on 16 vCPUs (AMD EPYC).", "PBEsol states of a free atom in the DFT code (1 atoms): 9 s on 8 vCPUs (AMD EPYC).", "rev-vdW-DF2 single point of a clean slab, with the search for lower states, in the DFT code (8 atoms): 64 s on 16 vCPUs (AMD EPYC).", "rev-vdW-DF2 states of a free atom in the DFT code (1 atoms): 23 s on 8 vCPUs (AMD EPYC).", "RPBE single point of a clean slab, with the search for lower states, in the DFT code (8 atoms): 56 s on 16 vCPUs (AMD EPYC).", "RPBE states of a free atom in the DFT code (1 atoms): 10 s on 8 vCPUs (AMD EPYC)."]}